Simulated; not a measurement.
{"formula": "Gd6MnSi2S14", "space_group": "P3", "property": "magnetic ground state among collinear orders", "method": {"name": "r²SCAN", "program": "dft", "known_error": "On insulators without a U in our tests, it told rightly whether a magnet has a net moment or is an antiferromagnet in 124 of 135, missed measured ordered moments by 0.4 μB on average, and gave an order to 9 of 22 that really have none. Its competing phases and elements may have used any of our builds. Put on one zero, their energies agreed within 0.13 meV per atom in nine of ten, but about one magnetic run in fifty ended in another state."}, "notes": ["The moments are spins alone, and a site's is that within a sphere whose radius is about 0.4 of its atom's shortest bond.", "A label such as Gd1 counts that element's sites, in the structure's order."], "caution": "Some of these results are doubtful; see the notes after them.", "structure": {"cell": {"a": 9.972, "c": 5.673}, "sites": [["Gd", "3d", 0.1271, 0.3571, 0], ["Gd", "3d", 0.3579, 0.2312, 0.5055], ["Mn", "1a", 0, 0, 0.2742], ["Si", "1b", "1/3", "2/3", 0.4114], ["Si", "1c", "2/3", "1/3", 0.919], ["S", "1b", "1/3", "2/3", 0.7807], ["S", "1c", "2/3", "1/3", 0.2876], ["S", "3d", 0.0876, 0.2483, 0.5186], ["S", "3d", 0.1086, 0.5861, 0.2658], ["S", "3d", 0.2482, 0.1586, 0.0357], ["S", "3d", 0.522, 0.109, 0.7717]], "relaxed_in": "r²SCAN", "starting_structure": "a guess, made by putting other elements into another crystal's structure, and relaxing or resizing it with learned potentials"}, "values": {"magnetic_order": "antiferromagnetic", "kind_of_order_is_decided_in_this_method": true, "net_moment_μB_per_formula_unit": 0.0, "site_moments_μB": {"Gd1": [6.97, -6.97], "Gd2": [6.97, -6.97], "Mn": [4.25, -4.25], "S3": [0.05, -0.05], "S5": [0.05, -0.05]}, "list_of_orders": [{"order": "the ground state's order (spins opposed in all of the Mn–Mn pairs at 5.67 Å, all of the Gd1–Gd2 pairs at 4.20 Å, none at 4.25 Å, none of the Gd2–Gd2 pairs at 4.71 Å and all of the Gd2–Mn pairs at 3.40 Å)", "energy_meV_per_magnetic_atom": -9.8}, {"order": "spins opposed in all of the Mn–Mn pairs at 5.67 Å, all of the Gd1–Gd2 pairs at 4.20 Å, none at 4.25 Å, 2/3 of the Gd2–Gd2 pairs at 4.71 Å and all of the Gd2–Mn pairs at 3.40 Å", "energy_meV_per_magnetic_atom": -9.5}, {"order": "Gd opposed to Mn (spins opposed in none of the Mn–Mn pairs at 5.67 Å, none of the Gd1–Gd2 pairs at 4.20 Å, none at 4.25 Å, none of the Gd2–Gd2 pairs at 4.71 Å and all of the Gd2–Mn pairs at 3.40 Å)", "energy_meV_per_magnetic_atom": -5.4}, {"order": "parallel spins", "energy_meV_per_magnetic_atom": 0}]}, "ground_state": {"method": "r²SCAN", "program": "dft", "energy_above_hull_meV_per_atom": 0}, "notes_on_the_results": {"notes": ["By their coarse meshes of k-points, the list's energies can be several meV off.", "Mn spins are opposed in all of the Mn–Mn pairs at 5.67 Å. Gd spins are opposed in all of the Gd1–Gd2 pairs at 4.20 Å and in none at 4.25 Å. The spins form alternating (001) layers, 1.3 to 2.8 Å apart.", "This is the lowest state found from 30 collinear starts. The list's distances and energies, per Gd or Mn atom, are from rougher runs with fewer k-points, on the structure relaxed from parallel spins. With the full k-points, and relaxed only where that promised a gain, this state lies 9.8 meV per Gd or Mn atom below parallel spins. Relaxing this order promised next to no gain, so its structure is the one to which the parallel start relaxed. The list leaves out further states, from −5.3 up.", "Without a U, the gap in r²SCAN of a compound with moments on an open d shell can be several times too narrow."]}}